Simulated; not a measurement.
{"series": "Adsorption of NHx on bare monoclinic WO₃(001)", "what_changes": "the number of H", "about": "These values are gathered from the members' own records, and the series may have further members that aren't given here. A pair of members is compared in the methods that have both. The methods disagree on it if two put it in opposite orders, each by more than any stated margin, and it's otherwise too close to tell if one is within that margin. Signs are counted likewise. A percentage is null where the mean size is within the margin. Agreement between methods doesn't show that they're right.", "quantities": [{"quantity": "adsorption energy, in eV", "methods_and_checks": ["Plane-wave PAW DFT, with one adsorbate in a periodic slab's cell. A learned potential proposed the poses, r²SCAN+rVV10 relaxed the best, and the other functionals took its lowest structure, which they relaxed again on metals and left as it was elsewhere, so another form may be lower in them. Each value is for the lowest structure found in which the adsorbate stays whole, counted from the clean slab and the free adsorbate, and is negative for binding. A member that reacted in every start, or in effect in its lowest structure, is missing. Reactions weren't searched for and no barrier was calculated, so a member with no remark on a lower product may be only metastable too. Members can also differ in their cell, as each one's coverage shows, and unlike surfaces in their slab's thickness and in how fully they're ended."], "members": [{"member": "N", "note": "0.9 per nm²; N bonded to the surface's W at 1.98 Å; the search also met a lower product of a reaction, at -2.08 eV in r²SCAN+rVV10; that product may have a partly filled band, so its energy may depend more than usual on the coverage; its class is unchecked against measurements", "r²SCAN+rVV10": -1.79, "rev-vdW-DF2": -2.17, "RPBE-D3": -1.8, "HSE06-D3": -1.7, "ωB97M-V": -1.57}, {"member": "NH2", "note": "0.9 per nm²; N bonded to the surface's W at 2.29 Å, hydrogen-bonded; its class is unchecked against measurements", "r²SCAN+rVV10": -1.34, "rev-vdW-DF2": -1.22, "RPBE-D3": -0.93, "HSE06-D3": -1.12, "ωB97M-V": -1.26}, {"member": "NH3", "note": "0.9 per nm²; N bonded to the surface's W at 2.33 Å, hydrogen-bonded", "r²SCAN+rVV10": -1.58, "rev-vdW-DF2": -1.42, "RPBE-D3": -1.2, "HSE06-D3": -1.4, "ωB97M-V": -1.53}], "agreement": {"margin": 0.05, "all methods": {"on_each_member's_sign": {"agree": 3, "disagree": 0}, "on_each_pair's_order": {"agree": 2, "disagree": 0, "too_close_to_tell": 1}}, "rev-vdW-DF2 against r²SCAN+rVV10": {"on_each_member's_sign": {"agree": 3, "disagree": 0}, "on_each_pair's_order": {"agree": 3, "disagree": 0}, "mean_difference": -0.0333, "mean_absolute_difference_as_percent_of_the_mean_size": 14.0, "mean_absolute_difference_in_changes_between_members_as_percent_of_their_mean_size": 120.0}, "RPBE-D3 against r²SCAN+rVV10": {"on_each_member's_sign": {"agree": 3, "disagree": 0}, "on_each_pair's_order": {"agree": 3, "disagree": 0}, "mean_difference": 0.26, "mean_absolute_difference_as_percent_of_the_mean_size": 17.0, "mean_absolute_difference_in_changes_between_members_as_percent_of_their_mean_size": 93.3}, "HSE06-D3 against r²SCAN+rVV10": {"on_each_member's_sign": {"agree": 3, "disagree": 0}, "on_each_pair's_order": {"agree": 3, "disagree": 0}, "mean_difference": 0.163, "mean_absolute_difference_as_percent_of_the_mean_size": 10.4, "mean_absolute_difference_in_changes_between_members_as_percent_of_their_mean_size": 28.9}, "ωB97M-V against r²SCAN+rVV10": {"on_each_member's_sign": {"agree": 3, "disagree": 0}, "on_each_pair's_order": {"agree": 2, "disagree": 0, "too_close_to_tell": 1}, "mean_difference": 0.117, "mean_absolute_difference_as_percent_of_the_mean_size": 7.4, "mean_absolute_difference_in_changes_between_members_as_percent_of_their_mean_size": 37.8}}}]}